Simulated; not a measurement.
{"formula": "Ra2LuAg5S6", "space_group": "C2/m", "property": "orbital make-up of the electronic states", "method": {"name": "r²SCAN, with Löwdin's projections of the states", "program": "our DFT code", "known_error": "In our tests on 61 crystals, our DFT code and VASP agreed within 0.05 eV on a centre and 1 point on a share nine times in ten, but another choice of orbitals often changes a share by 10 to 60% of itself, and typically moves a centre by 0.1 eV, or by 0.3 for an early metal's d and 0.7 for a metal's p."}, "notes": ["Our DFT code projects the states on free atoms' orbitals, made orthogonal by Löwdin's method, and our own script averages over energy, so counts and shares are approximate.", "A shell's centre is the mean energy of the middle 80% of its filled states, over all its element's atoms, and its marks are the means around their 10% and 90% points. Its count includes its share of the bonds, so a formally empty shell has one too.", "Energies are from the valence-band top, and states are counted down to −12 eV, or −17 for Lu 5d and S 3p. A shell may have gaps between its marks, so its centre is a mean and needn't be a level. Weight in a distant band can pull a mark far out, and the centre too.", "The shares of the highest filled and the lowest empty state are means over any states that are degenerate with them. Those within 0.3 eV can differ, since a flatter band nearby can outweigh that state.", "The empty d shell of Ra is projected on for the shares, and not for the counts.", "The d shells of Ra and Lu are wide enough to take in part of the neighbours' states, so their weight in the filled states can be too high.", "r²SCAN puts Lu's filled 4f levels too high, so their centre is too shallow.", "These states are calculated without spin–orbit coupling, which would split Lu 4f.", "The remaining notes are on the crystal's structure and ground state.", "Nearly all the compounds of Ra from which the hull is built are copies of like elements' compounds, so a missing competing phase is likelier than usual.", "r²SCAN puts Cu's and Ag's filled d levels too high, so such a compound's gap is typically 0.6 to 1.1 eV too narrow, and can close."], "caution": "Some of these results are doubtful; see the notes after them.", "values": {"filled_shells": {"Ag 4d": {"electrons_per_atom": 9.8, "centre_eV": -3.64, "lower_mark_eV": -4.9, "upper_mark_eV": -1.8}, "Lu 5d": {"electrons_per_atom": 1.9, "centre_eV": null, "lower_mark_eV": null, "upper_mark_eV": -1.5}, "Lu 4f": {"electrons_per_atom": 14.0, "centre_eV": -4.85, "lower_mark_eV": -4.9, "upper_mark_eV": -4.8}, "S 3p": {"electrons_per_atom": 5.1, "centre_eV": -2.66, "lower_mark_eV": -4.9, "upper_mark_eV": -0.7}}, "shares_within_0.3_eV_of_the_valence_band_top_percent": {"S 3p": 65, "Ag 4d": 29, "Ra 6d": 2, "Lu 5d": 1, "the rest": 3}, "shares_within_0.3_eV_of_the_conduction_band_bottom_percent": {"Lu 5d": 26, "Ra 6d": 19, "S 3p": 10, "Ag 4d": 4, "the rest": 40}, "shares_of_the_highest_filled_state_percent": {"S 3p": 69, "Ag 4d": 27, "Ra 6d": 2, "the rest": 2}, "shares_of_the_lowest_empty_state_percent": {"S 3p": 13, "Ag 4d": 8, "Lu 5d": 1, "the rest": 78}}, "structure": {"cell": {"a": 14.102, "b": 4.214, "c": 11.22, "beta": 94.62}, "sites": [["Ag", "2a", 0, 0, 0], ["Ag", "4i", 0.0215, 0, 0.2504], ["Ag", "4i", 0.3612, 0, 0.0459], ["Ra", "4i", 0.2535, 0, 0.7058], ["Lu", "2d", 0, 0.5, 0.5], ["S", "4i", 0.1202, 0, 0.4545], ["S", "4i", 0.1588, 0, 0.0928], ["S", "4i", 0.4187, 0, 0.2709]], "relaxed_in": "r²SCAN", "starting_structure": "a guess, made by putting other elements into another crystal's structure, with its cell estimated from like compounds, by learned potentials and a fit to DFT's volumes"}, "ground_state": {"method": "r²SCAN", "program": "our DFT code", "energy_above_hull_meV_per_atom": 0, "magnetic_order": "none"}, "notes_on_the_results": {"notes": ["Part of Lu 5d lies far down, among the s bands, which pull its lower mark down to −12.6 eV, and can pull its centre too, which comes out at −4.28 eV, so neither is given as a value.", "The rest of the states lies in shells that aren't named, such as most elements' outer s, or in no orbital, as between the atoms. At the conduction-band bottom it is so large that the named shells are a poor description. Most metals' empty p shells aren't projected on, so their neighbours' counts and shares take in part of that weight."]}, "run_times": {"this_property": ["Our DFT code, r²SCAN single point with density of states, 2 runs (14 atoms, 108 k-points, 980-point k-mesh for the density of states): 99 s to 2.3 min each on 16 vCPUs (Intel Xeon).", "Of these, the runs added for the analysis of the shells (methods run: r²SCAN) used 37 vCPU-minutes.", "Of these, the runs added for the analysis of the band edges (methods run: r²SCAN) used 26 vCPU-minutes.", "A calculation may also rest on runs that weren't added for it."]}}